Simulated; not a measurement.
{"series": "Adsorption of the chlorosilanes on bare NiO(100)", "what_changes": "the number of Cl", "about": "These values are gathered from the members' own records, and the series may have further members that aren't given here. A pair of members is compared in the methods that have both. The methods disagree on it if two put it in opposite orders, each by more than any stated margin, and it's otherwise too close to tell if one is within that margin. Signs are counted likewise. A percentage is null where the mean size is within the margin. Agreement between methods doesn't show that they're right.", "quantities": [{"quantity": "adsorption energy, in eV", "methods_and_checks": ["Plane-wave PAW DFT, with one adsorbate in a periodic slab's cell. A learned potential proposed the poses, r²SCAN+rVV10 relaxed the best, and the other functionals took its lowest structure, which they relaxed again on metals and left as it was elsewhere, so another form may be lower in them. Each value is for the lowest structure found in which the adsorbate stays whole, counted from the clean slab and the free adsorbate, and is negative for binding. A member that reacted in every start, or in effect in its lowest structure, is missing. Reactions weren't searched for and no barrier was calculated, so a member with no remark on a lower product may be only metastable too. Members can also differ in their cell, as each one's coverage shows, and unlike surfaces in their slab's thickness and in how fully they're ended."], "members": [{"member": "SiH4", "note": "0.7 per nm²; Si bonded to the surface's O at 1.70 Å; its class is unchecked against measurements", "r²SCAN+rVV10": -0.86, "rev-vdW-DF2": -0.77, "RPBE-D3": -0.66, "HSE06-D3": -0.8}, {"member": "SiH2Cl2", "note": "0.7 per nm²; Si bonded to the surface's O at 1.68 Å; its class is unchecked against measurements", "r²SCAN+rVV10": -1.68, "rev-vdW-DF2": -1.51, "RPBE-D3": -1.48, "HSE06-D3": -1.76}, {"member": "SiCl4", "note": "0.7 per nm²; Si bonded to the surface's O at 1.65 Å; its class is unchecked against measurements", "r²SCAN+rVV10": -1.87, "rev-vdW-DF2": -1.63, "RPBE-D3": -1.36, "HSE06-D3": -1.96}], "agreement": {"margin": 0.05, "all methods": {"on_each_member's_sign": {"agree": 3, "disagree": 0}, "on_each_pair's_order": {"agree": 2, "disagree": 1}}, "rev-vdW-DF2 against r²SCAN+rVV10": {"on_each_member's_sign": {"agree": 3, "disagree": 0}, "on_each_pair's_order": {"agree": 3, "disagree": 0}, "mean_difference": 0.167, "mean_absolute_difference_as_percent_of_the_mean_size": 11.3, "mean_absolute_difference_in_changes_between_members_as_percent_of_their_mean_size": 14.9}, "RPBE-D3 against r²SCAN+rVV10": {"on_each_member's_sign": {"agree": 3, "disagree": 0}, "on_each_pair's_order": {"agree": 2, "disagree": 1}, "mean_difference": 0.303, "mean_absolute_difference_as_percent_of_the_mean_size": 20.6, "mean_absolute_difference_in_changes_between_members_as_percent_of_their_mean_size": 30.7}, "HSE06-D3 against r²SCAN+rVV10": {"on_each_member's_sign": {"agree": 3, "disagree": 0}, "on_each_pair's_order": {"agree": 3, "disagree": 0}, "mean_difference": -0.0367, "mean_absolute_difference_as_percent_of_the_mean_size": 5.2, "mean_absolute_difference_in_changes_between_members_as_percent_of_their_mean_size": 14.9}}}]}